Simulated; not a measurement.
{"formula": "Zr2Mn3Ga", "space_group": "P6_3/mmc", "property": "orbital make-up of the electronic states", "method": {"name": "r²SCAN, with Löwdin's projections of the states", "program": "our DFT code", "known_error": "In our tests on 61 crystals, our DFT code and VASP agreed within 0.05 eV on a centre and 1 point on a share nine times in ten, but another choice of orbitals often changes a share by 10 to 60% of itself, and typically moves a centre by 0.1 eV, or by 0.3 for an early metal's d and 0.7 for a metal's p."}, "notes": ["Our DFT code projects the states on free atoms' orbitals, made orthogonal by Löwdin's method, and our own script averages over energy, so counts and shares are approximate.", "A shell's centre is the mean energy of the middle 80% of its filled states, over all its element's atoms, and its marks are the means around their 10% and 90% points. Its count includes its share of the bonds, so a formally empty shell has one too.", "Energies are from the Fermi level, and states are counted down to −12 eV, or −17 for Zr 4d, Ga 4s and Ga 4p. A shell may have gaps between its marks, so its centre is a mean and needn't be a level. Weight in a distant band can pull a mark far out, and the centre too.", "Densities of states are of both spins, and are converged to about 5%, except beside narrow peaks and in dips. Those at the Fermi level are averaged over about 0.1 eV, so beside a steep edge they take in its tail.", "The rest of the states lies in shells that aren't named, such as most elements' outer s, or in no orbital, as between the atoms. Most metals' empty p shells aren't projected on, so their neighbours' counts and shares take in part of that weight.", "The remaining notes are on the crystal's structure and ground state.", "A non-collinear magnetic order, of which none was calculated, may be lower.", "r²SCAN can give a metal moments that are too large, or that the real one lacks, and can choose the wrong order.", "r²SCAN's large moments on Mn made several metals' volumes over 5% too large in our tests."], "caution": "The crystal's structure or ground state is in some doubt; see the notes after the results.", "values": {"filled_shells": {"Zr 4d": {"electrons_per_atom": 3.1, "centre_eV": -1.62, "lower_mark_eV": -4.0, "upper_mark_eV": -0.3}, "Mn 3d": {"electrons_per_atom": 5.6, "centre_eV": -2.57, "lower_mark_eV": -3.8, "upper_mark_eV": -0.8}, "Ga 4s": {"electrons_per_atom": 1.3, "centre_eV": -7.0, "lower_mark_eV": -8.2, "upper_mark_eV": -2.6}, "Ga 4p": {"electrons_per_atom": 2.9, "centre_eV": -2.68, "lower_mark_eV": -5.0, "upper_mark_eV": -0.5}}, "states_at_the_fermi_level_per_eV_per_atom": 0.75, "mean_states_per_eV_per_atom_in_ranges_from_the_fermi_level": {"−1.5 to 0 eV": 0.99, "−0.3 to 0 eV": 0.95, "0 to 0.3 eV": 0.68, "0 to 1.5 eV": 0.78}, "shares_at_the_fermi_level_percent": {"Zr 4d": 40, "Mn 3d": 36, "Ga 4p": 8, "the rest": 15}, "states_at_the_fermi_level_per_eV_per_atom_of_its_element": {"Zr 4d": 0.9, "Mn 3d": 0.54, "Ga 4s": 0.02, "Ga 4p": 0.38}}, "structure": {"cell": {"a": 5.298, "c": 8.395}, "sites": [["Zr", "4f", "1/3", "2/3", 0.053], ["Mn", "6h", 0.8303, 0.6606, 0.25], ["Ga", "2a", 0, 0, 0]], "relaxed_in": "r²SCAN", "starting_structure": "a guess, made by putting other elements into another crystal's structure, and relaxing or resizing it with learned potentials"}, "ground_state": {"method": "r²SCAN", "program": "our DFT code", "energy_above_hull_meV_per_atom": 5, "magnetic_order": "antiferromagnetic"}, "notes_on_the_results": {"notes": ["Within 1.5 eV of the Fermi level the density of states, per eV and atom and averaged over about 0.1 eV, is highest (1.28) at −0.95 eV. It stays above half of that from −1.43 to +0.23 eV. Within 1.5 eV of the Fermi level it is lowest (0.47) at +0.40 eV.", "The remaining notes are on the crystal's structure and ground state.", "In its magnetic order, a distortion strains the crystal by up to 0.2% and shifts atoms by up to 0.05 Å, which is averaged out in the structure that is given."]}, "run_times": {"this_property": ["Our DFT code, r²SCAN single point with density of states (24 atoms, 140 k-points, 728-point k-mesh for the density of states, spin-polarised): 1.9 min on 16 vCPUs (AMD EPYC)."]}}